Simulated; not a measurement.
{"material": "P4₂/nmc HfO₂(100) on C2/c Bi₂Se₃O₁₀(100)", "family": "junctions of semiconductors and insulators", "design": {"substrate": "Bi2Se3O10", "film": "HfO2 P4_2/nmc", "fit": 1}, "method": "One abrupt interface between two stoichiometric slabs in vacuum, at 0 K, with the film strained to the substrate. Indices are on the axes of each space group's standard setting. Each crystal was relaxed beforehand in r²SCAN+rVV10 in VASP. The learned potential PET-MAD ranked its faces and endings, and with D3 chose the arrangement, and but for magnetic metals and some other magnets set the film's thinning and inner displacements and each slab's far face, which DFT holds as they are. r²SCAN+rVV10 in our DFT code (PAW, 480 eV, dipole correction) relaxed up to 6 Å on each side of the interface, and the same atoms of each slab alone, for up to three pairs of endings. The values are those of the pair with the highest work of separation less the cost of its two cuts, which is the potential's less what the bare slabs gain in DFT. Band edges are those of the unstrained bulk crystals in HSE06, plus any spin–orbit shift, lined up by the atoms' potentials in each slab's middle, and followed to the interface along any field there. The spin–orbit shifts of Bi₂Se₃O₁₀ are HSE06's own, on that build. They're how far the whole zone's edges move, against the mean potential, when the coupling is turned on. The spin–orbit shifts of HfO₂ are from r²SCAN in VASP.", "check_against_measurements": {"summary": "The valence offsets were compared with published measurements on 103 pairs, whatever face was measured, and the conduction offsets on 40, many of them derived from measured gaps. They were 0.91 and 0.93 eV off (root mean square). Half of the valence offsets were within 0.38 eV, but 19 missed by over 1 eV, and the worst by 3.9 eV. Sorted afterwards, those with a face that is said to be made neutral by a partly filled plane, or with a warning of a field, did no better than predicting no change, and those with a gap of over 6 eV were about 1.2 eV off. The work and the dipole are unchecked. About a fifth of the library was added after this comparison: most of its magnets, ordered alloys and semimetals, every crystal of over 24 atoms, and those with Pr, Nd or a noble gas.", "properties": {"valence offset": {"bar": "missed, with a mean error in a change of 0.92 eV, against a bar of 0.35 and 1.76 for predicting no change", "least_change_taken_as_resolved": "0.95 eV"}, "conduction offset": {"bar": "missed, with a mean error in a change of 0.70 eV, against a bar of 0.35 and 1.42 for predicting no change", "least_change_taken_as_resolved": "0.95 eV"}}}, "known_limit": "Our DFT code often warns that a k-mesh, which is shifted off Γ, lacks the crystal's symmetry. For 107 bulk crystals with that warning, the HSE06 gaps were within 0.1 eV of VASP's. Its effect on the slabs is untested.", "warnings": ["Only those faces of Bi₂Se₃O₁₀ that have small cells were tried, so it may have one of lower energy.", "Nothing tests how far the two crystals would react in time, or whether this interface could be grown. Other faces, endings or oxygen contents can give very different values."], "caution": "Some of these results are doubtful; see the notes after them.", "substrate": {"formula": "Bi2Se3O10", "space_group": "C2/c", "lattice_lengths_A": [15.754, 7.417, 8.029], "face": "(100)", "cells_in_the_ending": 1, "outer_planes_before_relaxing": "O, SeO at 1.2 Å, O at 1.6 Å, O at 2.7 Å (the cut goes through a plane of Se₂O₄, and leaves it partly filled, with SeO₂)", "on_the_relaxed_bare_face": "each element's outermost atom lies at a depth of 0.0 Å for O, 0.7 Å for Se and 3.1 Å for Bi", "hse06_gap_eV": 4.45, "r2scan_rvv10_gap_without_spin_orbit_coupling_eV": 3.95, "spin_orbit_coupling_included": true, "bare_ionisation_energy_eV": 9.11, "bare_electron_affinity_eV": 4.66}, "film": {"formula": "HfO2", "space_group": "P4_2/nmc", "lattice_lengths_A": [3.564, 3.564, 5.152], "face": "(100)", "cells_in_the_ending": 1, "outer_planes_before_relaxing": "HfO₂, HfO₂ at 1.8 Å", "on_the_relaxed_bare_face": "each element's outermost atom lies at a depth of 0.0 Å for O and 0.4 Å for Hf", "note": "The lattice lengths are the unstrained crystal's, and the bare levels the strained film's.", "hse06_gap_eV": 6.3, "r2scan_rvv10_gap_without_spin_orbit_coupling_eV": 5.16, "spin_orbit_coupling_included": true, "bare_ionisation_energy_eV": 7.07, "bare_electron_affinity_eV": 0.77}, "fit": "6 cells of HfO₂(100) on 2 of Bi₂Se₃O₁₀(100), with [010] along [010], in 119.1 Å² and 378 atoms; the film is strained by +4.0% and +3.9% in the plane and −2.7% along its normal", "values": {"valence_offset_eV": 0.43, "conduction_offset_eV": 2.29, "work_of_separation_J_per_m2": 1.09, "shortest_distance_across_A": 1.71, "interface_dipole_eV": -1.61, "alignment": "staggered (type II), with the lower conduction edge in Bi₂Se₃O₁₀ and the higher valence edge in HfO₂"}, "standard_errors": {}, "definitions": {"valence_offset_eV": "The film's valence edge less the substrate's.", "conduction_offset_eV": "The film's conduction edge less the substrate's.", "work_of_separation_J_per_m2": "The energy to part the interface into two relaxed slabs, with the film still strained.", "shortest_distance_across_A": "The shortest distance between an atom of the substrate and one of the film.", "interface_dipole_eV": "How far joining raises the film's levels against the substrate's, from where a common vacuum level puts them."}, "search": ["the learned potential PET-MAD, with D3's dispersion, relaxed 32 placings, and has a work of separation of 1.10 J/m² for this one", "Bi₂Se₃O₁₀ ends, before relaxing and in one cell of its face, in O, SeO at 1.2 Å, O at 1.6 Å, O at 2.7 Å (the cut goes through a plane of Se₂O₄, and leaves it partly filled, with SeO₂)", "HfO₂ ends, before relaxing and in one cell of its face, in HfO₂, HfO₂ at 1.8 Å"], "other_endings": [], "bonding": "shortest distance across 1.71 Å (O–Se, the film's atom first); contacts within 1.17 times their covalent radii and 0.7 Å of both atoms' shortest: O–Se 1.7 per nm² at 1.71–1.85 Å, Hf–O 4.2 per nm² at 2.09–2.35 Å", "structure": {"cell_A": [[7.417, 0.0, 0.0], [0.0, 16.057, 0.0], [0.0, 0.0, 56.0]], "symbols": "O O Se O O Se Se O O Bi Bi O O O O O O O O Bi Bi O O Se Se O O O O Se Se O O O O Se Se O O Bi Bi O O O O O O O O Bi Bi O O Se Se O O O O Se Se O O O O Se Se O O Bi Bi O O O O O O O O Bi Bi O O Se Se O O Se O O O O Se O O Se Se O O Bi Bi O O O O O O O O Bi Bi O O Se Se O O O O Se Se O O O O Se Se O O Bi Bi O O O O O O O O Bi Bi O O Se Se O O O O Se Se O O O O Se Se O O Bi Bi O O O O O O O O Bi Bi O O Se Se O O Se O O Hf O O Hf O O Hf O O Hf O O Hf O O Hf O O Hf O O Hf O O Hf O O Hf O O Hf O O Hf O O Hf O O Hf O O Hf O O Hf O O Hf O O Hf O O Hf O O Hf O O Hf O O Hf O O Hf O O Hf O O Hf O O Hf O O Hf O O Hf O O Hf O O Hf O O Hf O O Hf O O Hf O O Hf O O Hf O O Hf O O Hf O O Hf O O Hf O O Hf O O Hf O O Hf O O Hf O O Hf O O Hf O O Hf O O Hf O O Hf O O Hf O O Hf O O Hf O O Hf O O Hf O O Hf O O Hf O O Hf O O Hf O O Hf O O Hf O O Hf O O Hf O O Hf O O Hf O O Hf O O Hf O O Hf O O", "substrate_atoms": 180, "positions_from_the_learned_potential_A": [[2.73, 4.58, 7.27], [4.83, 6.29, 7.8], [4.05, 4.92, 8.13], [5.05, 3.59, 8.34], [3.58, 4.99, 9.81], [0.42, 3.93, 9.68], [6.62, 7.86, 9.73], [0.79, 5.57, 9.94], [6.05, 1.4, 9.56], [2.53, 6.81, 10.63], [4.64, 2.9, 10.52], [1.56, 3.02, 10.57], [5.45, 7.11, 10.74], [0.48, 8.06, 10.93], [6.56, 3.88, 10.9], [2.88, 0.78, 12.19], [4.52, 4.75, 12.37], [2.05, 5.73, 12.42], [5.4, 1.63, 12.44], [0.95, 1.98, 12.51], [6.29, 6.1, 12.58], [2.7, 3.25, 13.19], [4.59, 7.27, 13.38], [3.15, 4.85, 13.43], [4.2, 0.91, 13.38], [0.09, 3.87, 13.85], [7.33, 7.89, 13.85], [1.73, 1.31, 14.96], [5.69, 5.33, 14.96], [0.84, 7.97, 15.22], [6.58, 3.96, 15.22], [5.69, 2.59, 15.48], [1.73, 6.6, 15.48], [7.33, 0.03, 16.6], [0.09, 4.04, 16.6], [4.26, 6.97, 17.01], [3.15, 2.96, 17.01], [4.65, 0.6, 17.07], [2.77, 4.62, 17.07], [6.34, 1.84, 17.88], [1.08, 5.86, 17.88], [5.46, 6.21, 17.97], [1.96, 2.2, 17.97], [4.43, 3.03, 18.23], [2.98, 7.05, 18.23], [6.69, 3.91, 19.49], [0.73, 7.92, 19.49], [5.66, 0.73, 19.74], [1.75, 4.74, 19.74], [4.79, 5.1, 19.84], [2.63, 1.08, 19.84], [6.48, 6.34, 20.65], [0.94, 2.32, 20.65], [6.86, 8.0, 20.7], [0.55, 3.98, 20.7], [3.8, 6.91, 21.12], [3.62, 2.9, 21.12], [5.43, 4.35, 22.23], [1.98, 0.34, 22.23], [4.54, 2.98, 22.49], [2.87, 7.0, 22.49], [1.98, 5.63, 22.75], [5.43, 1.61, 22.75], [3.62, 3.07, 23.86], [3.8, 7.08, 23.86], [0.57, 2.08, 24.18], [6.93, 6.07, 24.21], [0.95, 3.72, 24.4], [6.52, 7.71, 24.3], [2.71, 4.94, 25.07], [4.82, 0.83, 25.19], [1.63, 1.28, 25.23], [5.7, 5.26, 25.09], [0.75, 6.11, 25.46], [6.54, 2.26, 25.2], [3.05, 6.85, 26.81], [4.55, 3.0, 26.63], [2.11, 3.85, 26.97], [5.56, 7.72, 26.93], [1.12, 0.13, 27.11], [6.49, 4.03, 26.79], [2.88, 1.37, 27.68], [4.94, 5.36, 27.96], [3.29, 3.03, 27.87], [4.4, 6.95, 27.94], [7.29, 1.94, 27.63], [5.7, 2.49, 29.42], [7.28, 1.89, 29.38], [0.52, 0.36, 29.42], [1.1, 3.07, 29.52], [2.73, 12.61, 7.27], [4.83, 14.32, 7.8], [4.05, 12.95, 8.13], [5.05, 11.62, 8.34], [3.58, 13.02, 9.81], [0.42, 11.96, 9.68], [6.62, 15.88, 9.73], [0.79, 13.6, 9.94], [6.05, 9.43, 9.56], [2.53, 14.84, 10.63], [4.64, 10.93, 10.52], [1.56, 11.05, 10.57], [5.45, 15.14, 10.74], [0.48, 0.03, 10.93], [6.56, 11.91, 10.9], [2.88, 8.81, 12.19], [4.52, 12.78, 12.37], [2.05, 13.76, 12.42], [5.4, 9.66, 12.44], [0.95, 10.01, 12.51], [6.29, 14.13, 12.58], [2.7, 11.28, 13.19], [4.59, 15.3, 13.38], [3.15, 12.88, 13.43], [4.2, 8.94, 13.38], [0.09, 11.9, 13.85], [7.33, 15.91, 13.85], [1.73, 9.34, 14.96], [5.69, 13.36, 14.96], [0.84, 16.0, 15.22], [6.58, 11.99, 15.22], [5.69, 10.62, 15.48], [1.73, 14.63, 15.48], [7.33, 8.06, 16.6], [0.09, 12.07, 16.6], [4.26, 15.0, 17.01], [3.15, 10.99, 17.01], [4.65, 8.63, 17.07], [2.77, 12.65, 17.07], [6.34, 9.87, 17.88], [1.08, 13.89, 17.88], [5.46, 14.24, 17.97], [1.96, 10.23, 17.97], [4.43, 11.06, 18.23], [2.98, 15.08, 18.23], [6.69, 11.94, 19.49], [0.73, 15.95, 19.49], [5.66, 8.76, 19.74], [1.75, 12.77, 19.74], [4.79, 13.13, 19.84], [2.63, 9.11, 19.84], [6.48, 14.37, 20.65], [0.94, 10.35, 20.65], [6.86, 16.02, 20.7], [0.55, 12.01, 20.7], [3.8, 14.94, 21.12], [3.62, 10.93, 21.12], [5.43, 12.38, 22.23], [1.98, 8.37, 22.23], [4.54, 11.01, 22.49], [2.87, 15.03, 22.49], [1.98, 13.66, 22.75], [5.43, 9.64, 22.75], [3.62, 11.1, 23.86], [3.8, 15.11, 23.86], [0.54, 10.09, 24.24], [6.85, 14.04, 24.44], [0.98, 11.73, 24.36], [6.56, 15.73, 24.55], [2.66, 12.89, 25.13], [4.85, 8.89, 25.09], [1.7, 9.31, 25.23], [5.67, 13.34, 25.41], [0.8, 14.09, 25.57], [6.64, 10.2, 25.37], [3.1, 14.69, 27.52], [4.5, 11.33, 26.94], [2.0, 11.87, 27.1], [5.49, 15.72, 27.15], [1.14, 8.22, 27.07], [6.37, 12.26, 27.49], [2.94, 9.42, 27.66], [5.21, 13.82, 29.01], [3.16, 11.06, 28.03], [4.41, 15.32, 28.42], [7.34, 10.13, 27.9], [6.01, 11.33, 29.52], [6.92, 9.84, 29.54], [5.6, 8.82, 29.65], [0.8, 8.54, 29.47], [1.44, 2.58, 48.41], [3.3, 1.49, 48.73], [3.34, 3.94, 48.69], [3.31, 16.04, 47.24], [1.45, 1.14, 46.98], [1.47, 3.89, 46.91], [1.44, 3.03, 45.04], [3.3, 2.18, 45.01], [3.33, 4.84, 45.21], [3.31, 0.51, 43.43], [1.46, 1.46, 43.42], [1.45, 4.14, 43.42], [1.45, 3.1, 41.69], [3.31, 2.15, 41.69], [3.31, 4.82, 41.69], [3.31, 0.51, 39.96], [1.46, 1.46, 39.96], [1.45, 4.14, 39.96], [1.45, 3.1, 38.22], [3.31, 2.15, 38.22], [3.31, 4.82, 38.22], [3.31, 0.51, 36.49], [1.46, 1.46, 36.49], [1.45, 4.14, 36.49], [1.57, 3.13, 34.79], [3.36, 2.26, 34.99], [2.99, 4.97, 34.75], [3.42, 0.1, 32.68], [1.64, 1.31, 32.93], [1.51, 4.04, 32.9], [1.9, 2.75, 31.42], [3.54, 1.63, 31.22], [3.42, 4.16, 31.13], [1.44, 7.93, 48.41], [3.3, 6.84, 48.73], [3.34, 9.29, 48.69], [3.31, 5.33, 47.24], [1.45, 6.49, 46.98], [1.47, 9.24, 46.91], [1.44, 8.38, 45.04], [3.3, 7.53, 45.01], [3.33, 10.19, 45.21], [3.31, 5.86, 43.43], [1.46, 6.81, 43.42], [1.45, 9.5, 43.42], [1.45, 8.45, 41.69], [3.31, 7.5, 41.69], [3.31, 10.17, 41.69], [3.31, 5.86, 39.96], [1.46, 6.81, 39.96], [1.45, 9.5, 39.96], [1.45, 8.45, 38.22], [3.31, 7.5, 38.22], [3.31, 10.17, 38.22], [3.31, 5.86, 36.49], [1.46, 6.81, 36.49], [1.45, 9.5, 36.49], [1.4, 8.35, 34.81], [3.29, 7.64, 34.95], [3.49, 10.28, 34.68], [3.21, 5.45, 32.76], [1.46, 6.73, 33.04], [1.36, 9.45, 33.1], [1.47, 8.21, 31.48], [3.16, 6.95, 31.18], [3.25, 9.46, 31.3], [1.44, 13.29, 48.41], [3.3, 12.19, 48.73], [3.34, 14.64, 48.69], [3.31, 10.68, 47.24], [1.45, 11.84, 46.98], [1.47, 14.59, 46.91], [1.44, 13.74, 45.04], [3.3, 12.88, 45.01], [3.33, 15.54, 45.21], [3.31, 11.21, 43.43], [1.46, 12.16, 43.42], [1.45, 14.85, 43.42], [1.45, 13.81, 41.69], [3.31, 12.85, 41.69], [3.31, 15.52, 41.69], [3.31, 11.21, 39.96], [1.46, 12.16, 39.96], [1.45, 14.85, 39.96], [1.45, 13.81, 38.22], [3.31, 12.85, 38.22], [3.31, 15.52, 38.22], [3.31, 11.21, 36.49], [1.46, 12.16, 36.49], [1.45, 14.85, 36.49], [1.66, 13.82, 34.79], [3.41, 12.95, 35.0], [3.17, 15.61, 34.72], [3.59, 10.87, 32.71], [1.79, 12.1, 33.08], [1.5, 14.78, 32.97], [1.87, 13.49, 31.48], [3.5, 12.36, 31.19], [3.22, 14.96, 31.03], [5.15, 2.58, 48.41], [7.01, 1.49, 48.73], [7.04, 3.94, 48.69], [7.02, 16.04, 47.24], [5.16, 1.14, 46.98], [5.18, 3.89, 46.91], [5.15, 3.03, 45.04], [7.01, 2.18, 45.01], [7.04, 4.84, 45.21], [7.02, 0.51, 43.43], [5.16, 1.46, 43.42], [5.16, 4.14, 43.42], [5.16, 3.1, 41.69], [7.02, 2.15, 41.69], [7.02, 4.82, 41.69], [7.02, 0.51, 39.96], [5.16, 1.46, 39.96], [5.16, 4.14, 39.96], [5.16, 3.1, 38.22], [7.02, 2.15, 38.22], [7.02, 4.82, 38.22], [7.02, 0.51, 36.49], [5.16, 1.46, 36.49], [5.16, 4.14, 36.49], [5.3, 2.97, 34.85], [7.14, 2.08, 34.75], [6.97, 4.79, 34.72], [7.13, 0.38, 32.9], [5.26, 1.35, 33.03], [4.76, 3.98, 33.24], [5.19, 2.98, 31.52], [7.21, 1.94, 31.28], [6.5, 4.56, 31.47], [5.15, 7.93, 48.41], [7.01, 6.84, 48.73], [7.04, 9.29, 48.69], [7.02, 5.33, 47.24], [5.16, 6.49, 46.98], [5.18, 9.24, 46.91], [5.15, 8.38, 45.04], [7.01, 7.53, 45.01], [7.04, 10.19, 45.21], [7.02, 5.86, 43.43], [5.16, 6.81, 43.42], [5.16, 9.5, 43.42], [5.16, 8.45, 41.69], [7.02, 7.5, 41.69], [7.02, 10.17, 41.69], [7.02, 5.86, 39.96], [5.16, 6.81, 39.96], [5.16, 9.5, 39.96], [5.16, 8.45, 38.22], [7.02, 7.5, 38.22], [7.02, 10.17, 38.22], [7.02, 5.86, 36.49], [5.16, 6.81, 36.49], [5.16, 9.5, 36.49], [5.12, 8.46, 34.79], [6.97, 7.47, 34.79], [6.96, 10.2, 34.75], [6.92, 5.8, 32.9], [4.96, 6.64, 33.06], [5.2, 9.35, 32.92], [4.88, 8.03, 31.45], [6.91, 7.45, 31.58], [0.14, 10.11, 31.12], [5.15, 13.29, 48.41], [7.01, 12.19, 48.73], [7.04, 14.64, 48.69], [7.02, 10.68, 47.24], [5.16, 11.84, 46.98], [5.18, 14.59, 46.91], [5.15, 13.74, 45.04], [7.01, 12.88, 45.01], [7.04, 15.54, 45.21], [7.02, 11.21, 43.43], [5.16, 12.16, 43.42], [5.16, 14.85, 43.42], [5.16, 13.81, 41.69], [7.02, 12.85, 41.69], [7.02, 15.52, 41.69], [7.02, 11.21, 39.96], [5.16, 12.16, 39.96], [5.16, 14.85, 39.96], [5.16, 13.81, 38.22], [7.02, 12.85, 38.22], [7.02, 15.52, 38.22], [7.02, 11.21, 36.49], [5.16, 12.16, 36.49], [5.16, 14.85, 36.49], [5.3, 13.76, 34.81], [7.15, 12.81, 34.64], [6.87, 15.47, 34.7], [7.32, 11.21, 33.02], [5.39, 11.96, 32.83], [4.72, 14.47, 33.03], [5.41, 13.56, 31.29], [7.37, 12.82, 31.35], [6.48, 15.28, 31.47]], "relaxed_positions_A": [[2.73, 4.58, 7.27], [4.83, 6.29, 7.8], [4.05, 4.92, 8.13], [5.05, 3.59, 8.34], [3.58, 4.99, 9.81], [0.42, 3.93, 9.68], [6.62, 7.86, 9.73], [0.79, 5.57, 9.94], [6.05, 1.4, 9.56], [2.53, 6.81, 10.63], [4.64, 2.9, 10.52], [1.56, 3.02, 10.57], [5.45, 7.11, 10.74], [0.48, 8.06, 10.93], [6.56, 3.88, 10.9], [2.88, 0.78, 12.19], [4.52, 4.75, 12.37], [2.05, 5.73, 12.42], [5.4, 1.63, 12.44], [0.95, 1.98, 12.51], [6.29, 6.1, 12.58], [2.7, 3.25, 13.19], [4.59, 7.27, 13.38], [3.15, 4.85, 13.43], [4.2, 0.91, 13.38], [0.09, 3.87, 13.85], [7.33, 7.89, 13.85], [1.73, 1.31, 14.96], [5.69, 5.33, 14.96], [0.84, 7.97, 15.22], [6.58, 3.96, 15.22], [5.69, 2.59, 15.48], [1.73, 6.6, 15.48], [7.33, 0.03, 16.6], [0.09, 4.04, 16.6], [4.26, 6.97, 17.01], [3.15, 2.96, 17.01], [4.65, 0.6, 17.07], [2.77, 4.62, 17.07], [6.34, 1.84, 17.88], [1.08, 5.86, 17.88], [5.46, 6.21, 17.97], [1.96, 2.2, 17.97], [4.43, 3.03, 18.23], [2.98, 7.05, 18.23], [6.69, 3.91, 19.49], [0.73, 7.92, 19.49], [5.66, 0.73, 19.74], [1.75, 4.74, 19.74], [4.79, 5.1, 19.84], [2.63, 1.08, 19.84], [6.48, 6.34, 20.65], [0.94, 2.32, 20.65], [6.86, 8.0, 20.7], [0.55, 3.98, 20.7], [3.8, 6.91, 21.12], [3.62, 2.9, 21.12], [5.43, 4.35, 22.23], [1.98, 0.34, 22.23], [4.54, 2.98, 22.49], [2.87, 7.0, 22.49], [1.98, 5.63, 22.75], [5.43, 1.61, 22.75], [3.62, 3.07, 23.86], [3.8, 7.08, 23.86], [0.55, 2.07, 24.17], [6.93, 6.03, 24.22], [0.95, 3.71, 24.36], [6.5, 7.68, 24.26], [2.7, 4.93, 25.1], [4.83, 0.82, 25.23], [1.62, 1.28, 25.2], [5.7, 5.25, 25.11], [0.74, 6.11, 25.47], [6.54, 2.27, 25.19], [3.07, 6.84, 26.81], [4.53, 3.0, 26.64], [2.11, 3.85, 26.98], [5.58, 7.7, 26.93], [1.12, 0.14, 27.11], [6.48, 4.01, 26.83], [2.89, 1.36, 27.67], [4.95, 5.35, 27.98], [3.27, 3.01, 27.88], [4.41, 6.94, 27.94], [7.3, 1.93, 27.63], [5.7, 2.53, 29.39], [7.27, 1.9, 29.4], [0.48, 0.34, 29.37], [1.12, 3.04, 29.5], [2.73, 12.61, 7.27], [4.83, 14.32, 7.8], [4.05, 12.95, 8.13], [5.05, 11.62, 8.34], [3.58, 13.02, 9.81], [0.42, 11.96, 9.68], [6.62, 15.88, 9.73], [0.79, 13.6, 9.94], [6.05, 9.43, 9.56], [2.53, 14.84, 10.63], [4.64, 10.93, 10.52], [1.56, 11.05, 10.57], [5.45, 15.14, 10.74], [0.48, 0.03, 10.93], [6.56, 11.91, 10.9], [2.88, 8.81, 12.19], [4.52, 12.78, 12.37], [2.05, 13.76, 12.42], [5.4, 9.66, 12.44], [0.95, 10.01, 12.51], [6.29, 14.13, 12.58], [2.7, 11.28, 13.19], [4.59, 15.3, 13.38], [3.15, 12.88, 13.43], [4.2, 8.94, 13.38], [0.09, 11.9, 13.85], [7.33, 15.91, 13.85], [1.73, 9.34, 14.96], [5.69, 13.36, 14.96], [0.84, 16.0, 15.22], [6.58, 11.99, 15.22], [5.69, 10.62, 15.48], [1.73, 14.63, 15.48], [7.33, 8.06, 16.6], [0.09, 12.07, 16.6], [4.26, 15.0, 17.01], [3.15, 10.99, 17.01], [4.65, 8.63, 17.07], [2.77, 12.65, 17.07], [6.34, 9.87, 17.88], [1.08, 13.89, 17.88], [5.46, 14.24, 17.97], [1.96, 10.23, 17.97], [4.43, 11.06, 18.23], [2.98, 15.08, 18.23], [6.69, 11.94, 19.49], [0.73, 15.95, 19.49], [5.66, 8.76, 19.74], [1.75, 12.77, 19.74], [4.79, 13.13, 19.84], [2.63, 9.11, 19.84], [6.48, 14.37, 20.65], [0.94, 10.35, 20.65], [6.86, 16.02, 20.7], [0.55, 12.01, 20.7], [3.8, 14.94, 21.12], [3.62, 10.93, 21.12], [5.43, 12.38, 22.23], [1.98, 8.37, 22.23], [4.54, 11.01, 22.49], [2.87, 15.03, 22.49], [1.98, 13.66, 22.75], [5.43, 9.64, 22.75], [3.62, 11.1, 23.86], [3.8, 15.11, 23.86], [0.55, 10.08, 24.24], [6.85, 14.03, 24.45], [0.98, 11.72, 24.37], [6.56, 15.73, 24.56], [2.64, 12.88, 25.17], [4.87, 8.87, 25.13], [1.71, 9.31, 25.22], [5.67, 13.33, 25.4], [0.79, 14.07, 25.58], [6.65, 10.17, 25.38], [3.11, 14.69, 27.52], [4.52, 11.34, 26.96], [2.02, 11.87, 27.15], [5.5, 15.73, 27.14], [1.15, 8.24, 27.11], [6.38, 12.29, 27.55], [2.97, 9.41, 27.65], [5.22, 13.82, 28.99], [3.19, 11.05, 28.07], [4.42, 15.31, 28.43], [7.38, 10.14, 27.91], [6.01, 11.32, 29.51], [6.93, 9.82, 29.55], [5.59, 8.82, 29.64], [0.79, 8.5, 29.45], [1.44, 2.6, 48.41], [3.3, 1.51, 48.72], [3.34, 3.96, 48.69], [3.31, 16.05, 47.23], [1.45, 1.15, 46.98], [1.47, 3.91, 46.91], [1.44, 3.05, 45.04], [3.3, 2.2, 45.01], [3.33, 4.85, 45.21], [3.31, 0.52, 43.42], [1.45, 1.48, 43.42], [1.45, 4.16, 43.42], [1.45, 3.12, 41.69], [3.31, 2.17, 41.69], [3.31, 4.83, 41.69], [3.31, 0.52, 39.95], [1.45, 1.48, 39.95], [1.45, 4.16, 39.95], [1.45, 3.12, 38.22], [3.31, 2.17, 38.22], [3.31, 4.83, 38.22], [3.31, 0.52, 36.49], [1.45, 1.48, 36.48], [1.45, 4.16, 36.48], [1.57, 3.14, 34.8], [3.36, 2.27, 34.97], [2.98, 4.97, 34.74], [3.42, 0.1, 32.68], [1.63, 1.32, 32.92], [1.5, 4.05, 32.9], [1.89, 2.76, 31.43], [3.52, 1.63, 31.21], [3.41, 4.16, 31.12], [1.44, 7.95, 48.41], [3.3, 6.86, 48.72], [3.34, 9.31, 48.69], [3.31, 5.35, 47.23], [1.45, 6.51, 46.98], [1.47, 9.26, 46.91], [1.44, 8.4, 45.04], [3.3, 7.55, 45.01], [3.33, 10.21, 45.21], [3.31, 5.88, 43.42], [1.45, 6.83, 43.42], [1.45, 9.51, 43.42], [1.45, 8.47, 41.69], [3.31, 7.52, 41.69], [3.31, 10.19, 41.69], [3.31, 5.88, 39.95], [1.45, 6.83, 39.95], [1.45, 9.51, 39.95], [1.45, 8.47, 38.22], [3.31, 7.52, 38.22], [3.31, 10.19, 38.22], [3.31, 5.88, 36.49], [1.45, 6.83, 36.48], [1.45, 9.51, 36.48], [1.4, 8.36, 34.83], [3.29, 7.65, 34.94], [3.49, 10.29, 34.67], [3.21, 5.46, 32.77], [1.47, 6.73, 33.04], [1.34, 9.45, 33.1], [1.48, 8.2, 31.49], [3.16, 6.95, 31.17], [3.25, 9.46, 31.31], [1.44, 13.3, 48.41], [3.3, 12.21, 48.72], [3.34, 14.66, 48.69], [3.31, 10.7, 47.23], [1.45, 11.86, 46.98], [1.47, 14.61, 46.91], [1.44, 13.75, 45.04], [3.3, 12.9, 45.01], [3.33, 15.56, 45.21], [3.31, 11.23, 43.42], [1.45, 12.18, 43.42], [1.45, 14.87, 43.42], [1.45, 13.82, 41.69], [3.31, 12.87, 41.69], [3.31, 15.54, 41.69], [3.31, 11.23, 39.95], [1.45, 12.18, 39.95], [1.45, 14.87, 39.95], [1.45, 13.82, 38.22], [3.31, 12.87, 38.22], [3.31, 15.54, 38.22], [3.31, 11.23, 36.49], [1.45, 12.18, 36.48], [1.45, 14.87, 36.48], [1.65, 13.83, 34.81], [3.41, 12.95, 34.99], [3.16, 15.63, 34.72], [3.6, 10.88, 32.71], [1.79, 12.1, 33.07], [1.49, 14.79, 32.97], [1.86, 13.49, 31.5], [3.5, 12.37, 31.18], [3.21, 14.96, 31.01], [5.15, 2.6, 48.41], [7.01, 1.51, 48.72], [7.04, 3.96, 48.69], [7.02, 16.05, 47.23], [5.16, 1.15, 46.98], [5.18, 3.91, 46.91], [5.15, 3.05, 45.04], [7.01, 2.2, 45.01], [7.04, 4.85, 45.21], [7.02, 0.52, 43.42], [5.16, 1.48, 43.42], [5.16, 4.16, 43.42], [5.16, 3.12, 41.69], [7.02, 2.17, 41.69], [7.02, 4.83, 41.69], [7.02, 0.52, 39.95], [5.16, 1.48, 39.95], [5.16, 4.16, 39.95], [5.16, 3.12, 38.22], [7.02, 2.17, 38.22], [7.02, 4.83, 38.22], [7.02, 0.52, 36.49], [5.16, 1.48, 36.48], [5.16, 4.16, 36.48], [5.29, 2.98, 34.86], [7.14, 2.08, 34.73], [6.97, 4.78, 34.72], [7.13, 0.38, 32.92], [5.26, 1.36, 33.02], [4.74, 3.98, 33.23], [5.17, 3.0, 31.53], [7.2, 1.93, 31.24], [6.51, 4.55, 31.47], [5.15, 7.95, 48.41], [7.01, 6.86, 48.72], [7.04, 9.31, 48.69], [7.02, 5.35, 47.23], [5.16, 6.51, 46.98], [5.18, 9.26, 46.91], [5.15, 8.4, 45.04], [7.01, 7.55, 45.01], [7.04, 10.21, 45.21], [7.02, 5.88, 43.42], [5.16, 6.83, 43.42], [5.16, 9.51, 43.42], [5.16, 8.47, 41.69], [7.02, 7.52, 41.69], [7.02, 10.19, 41.69], [7.02, 5.88, 39.95], [5.16, 6.83, 39.95], [5.16, 9.51, 39.95], [5.16, 8.47, 38.22], [7.02, 7.52, 38.22], [7.02, 10.19, 38.22], [7.02, 5.88, 36.49], [5.16, 6.83, 36.48], [5.16, 9.51, 36.48], [5.12, 8.47, 34.8], [6.96, 7.47, 34.78], [6.95, 10.2, 34.75], [6.94, 5.8, 32.91], [4.97, 6.64, 33.05], [5.22, 9.37, 32.91], [4.88, 8.03, 31.47], [6.91, 7.46, 31.59], [0.19, 10.12, 31.08], [5.15, 13.3, 48.41], [7.01, 12.21, 48.72], [7.04, 14.66, 48.69], [7.02, 10.7, 47.23], [5.16, 11.86, 46.98], [5.18, 14.61, 46.91], [5.15, 13.75, 45.04], [7.01, 12.9, 45.01], [7.04, 15.56, 45.21], [7.02, 11.23, 43.42], [5.16, 12.18, 43.42], [5.16, 14.87, 43.42], [5.16, 13.82, 41.69], [7.02, 12.87, 41.69], [7.02, 15.54, 41.69], [7.02, 11.23, 39.95], [5.16, 12.18, 39.95], [5.16, 14.87, 39.95], [5.16, 13.82, 38.22], [7.02, 12.87, 38.22], [7.02, 15.54, 38.22], [7.02, 11.23, 36.49], [5.16, 12.18, 36.48], [5.16, 14.87, 36.48], [5.29, 13.76, 34.82], [7.15, 12.8, 34.63], [6.86, 15.47, 34.69], [7.32, 11.21, 33.04], [5.4, 11.97, 32.81], [4.69, 14.46, 33.04], [5.39, 13.57, 31.32], [7.37, 12.84, 31.32], [6.45, 15.29, 31.48]], "largest_force_eV_per_A": 0.171}, "notes_on_the_results": {"warnings": ["Bi₂Se₃O₁₀'s bare levels, and so the dipole, are those of its partly filled plane, and may be far from a real surface's. So may the line-up, where the crystals hardly bond.", "The joined cell has rearranged, moving an atom of O in Bi₂Se₃O₁₀ by 2.4 Å, and another search could end elsewhere.", "Alone, the slab of Bi₂Se₃O₁₀ has rearranged, moving an atom of O by 1.4 Å. Its bare levels are that slab's, and the work is measured against it.", "The comparison with measurements had no search of the whole zone, and took every spin–orbit shift from r²SCAN, so it doesn't test how the edges of Bi₂Se₃O₁₀ are found here."]}, "run_times": ["structure search with the learned potential PET-MAD and D3 (378 atoms): 1,830 s on 16 vCPUs (AMD EPYC).", "r²SCAN+rVV10 potentials and edges of a bulk crystal in our DFT code, 2 runs (6 to 30 atoms): 4 to 12 s each on 16 vCPUs (AMD EPYC).", "HSE06 band edges of a bulk crystal in our DFT code (30 atoms): 10 s on 60 vCPUs (AMD EPYC).", "HSE06 band edges of a bulk crystal in our DFT code (6 atoms): 7 s on 16 vCPUs (AMD EPYC).", "r²SCAN+rVV10 relaxation of a slab in our DFT code, 3 runs (180 to 378 atoms): 277 to 4,241 s each on 16 vCPUs (AMD EPYC, Intel Xeon).", "r²SCAN+rVV10 single point of a slab in our DFT code (378 atoms): 622 s on 60 vCPUs (Intel Xeon).", "r²SCAN+rVV10 single point of a slab in our DFT code, 2 runs (180 to 198 atoms): 272 to 406 s each on 16 vCPUs (AMD EPYC, Intel Xeon).", "HSE06 band edges of Bi₂Se₃O₁₀, at listed points and over the zone, in our DFT code (30 atoms): 31 s on 16 vCPUs (Intel Xeon).", "HSE06 band edges of Bi₂Se₃O₁₀ over the zone, without and with spin–orbit coupling, each started from r²SCAN, in our DFT code (30 atoms): 659 s on 16 vCPUs (Intel Xeon).", "HSE06 band edges of HfO₂, at listed points and over the zone, in our DFT code (6 atoms): 7 s on 16 vCPUs (AMD EPYC)."]}